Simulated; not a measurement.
{"formula": "OsP3O9", "space_group": "P-1", "property": "magnetic ground state among collinear orders", "method": {"name": "r²SCAN", "program": "dft", "known_error": "On insulators without a U in our tests, it told rightly whether a magnet has a net moment or is an antiferromagnet in 124 of 135, missed measured ordered moments by 0.4 μB on average, and gave an order to 9 of 22 that really have none. Its competing phases and elements may have used any of our builds. Put on one zero, their energies agreed within 0.13 meV per atom in nine of ten, but about one magnetic run in fifty ended in another state."}, "notes": ["The moments are spins alone, and a site's is that within a sphere whose radius is about 0.4 of its atom's shortest bond. That holds only a third to three quarters of a 4d or 5d ion's spin.", "A label such as Os1 counts that element's sites, in the structure's order.", "The values with spin–orbit coupling rest on a further run, with no atom moved and the spins started along c. All the others leave it out.", "The magnetic orders were compared without spin–orbit coupling, which is strong on Os, and can change which is lowest."], "caution": "Some of these results are doubtful; see the notes after them.", "values": {"magnetic_order": "ferrimagnetic", "kind_of_order_is_decided_in_this_method": true, "net_moment_μB_per_formula_unit": 0.0, "site_moments_μB": {"Os1": 0.55, "Os2": -0.55}, "with_spin_orbit": {"sizes_of_spin_moments_μB": {"Os": 0.51}}, "without_it_on_the_same_k_points": {"sizes_of_spin_moments_μB": {"Os": 0.55}}, "list_of_orders": [{"order": "spins opposed in none of the Os1–Os1 pairs at 5.05 Å, all of the Os1–Os2 pairs at 5.83 Å, none at 6.74 Å and all of the Os1–Os1 pairs at 7.04 Å", "energy_meV_per_magnetic_atom": -3.6}, {"order": "the ground state's order (spins opposed in none of the Os1–Os1 pairs at 5.05 Å, all of the Os1–Os2 pairs at 5.83 Å, all at 6.74 Å and none of the Os1–Os1 pairs at 7.04 Å)", "energy_meV_per_magnetic_atom": -3.5}, {"order": "spins opposed in all of the Os1–Os1 pairs at 5.05 Å, all of the Os1–Os2 pairs at 5.83 Å, all at 6.74 Å and none of the Os1–Os1 pairs at 7.04 Å", "energy_meV_per_magnetic_atom": -3.5}, {"order": "parallel spins", "energy_meV_per_magnetic_atom": 0}]}, "structure": {"cell": {"a": 5.046, "b": 7.035, "c": 10.452, "alpha": 98.95, "beta": 92.19, "gamma": 91.89}, "sites": [["Os", "1a", 0, 0, 0], ["Os", "1g", 0, 0.5, 0.5], ["P", "2i", 0.2412, 0.3073, 0.2306], ["P", "2i", 0.4727, 0.0505, 0.8214], ["P", "2i", 0.4978, 0.3342, 0.6415], ["O", "2i", 0.0869, 0.2676, 0.1031], ["O", "2i", 0.0918, 0.2931, 0.35], ["O", "2i", 0.1828, 0.0781, 0.8436], ["O", "2i", 0.204, 0.3597, 0.627], ["O", "2i", 0.3348, 0.8727, 0.0697], ["O", "2i", 0.3406, 0.6652, 0.4748], ["O", "2i", 0.3827, 0.5134, 0.2381], ["O", "2i", 0.4614, 0.8621, 0.306], ["O", "2i", 0.4882, 0.1716, 0.2286]], "relaxed_in": "r²SCAN", "starting_structure": "a guess, made by putting other elements into another crystal's structure, and relaxing or resizing it with learned potentials"}, "ground_state": {"method": "r²SCAN", "program": "dft", "energy_above_hull_meV_per_atom": 18}, "notes_on_the_results": {"notes": ["By their coarse meshes of k-points, the list's energies can be several meV off.", "Its opposed Os moments are equal, as in an antiferromagnet, and it counts as ferrimagnetic only because no symmetry relates their sites. Spins are parallel out to 5.05 Å, and opposed in all of the Os1–Os2 pairs at 5.83 Å and in all at 6.74 Å.", "No state is clearly lower than this one, of those found from 13 collinear starts. The list's distances and energies, per Os, are from rougher runs with fewer k-points, on the structure relaxed from parallel spins. With the full k-points, and relaxed only where that promised a gain, this state lies 3.5 meV per Os below parallel spins. Relaxing this order promised next to no gain, so its structure is the one to which the parallel start relaxed. The list leaves out further states, from −3.5 up.", "Without a U, the gap in r²SCAN of a compound with moments on an open d shell can be several times too narrow."]}}